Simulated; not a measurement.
{"series": "Diffusion of Sb along interfaces of Cu (fcc)", "what_changes": "the liner or cap", "about": "These values are gathered from the members' own records, and the series may have further members that aren't given here. A pair of members is compared in the methods that have both. The methods disagree on it if two put it in opposite orders, each by more than any stated margin, and it's otherwise too close to tell if one is within that margin. Signs are counted likewise. A percentage is null where the mean size is within the margin. Agreement between methods doesn't show that they're right.", "quantities": [{"quantity": "activation energy in the easiest direction, in eV", "methods_and_checks": ["r²SCAN forms and saddles in the DFT code, from a learned potential's search, with the other methods as single points on those structures, scaled to their own lattices. They're at 0 K, with one defect in a small periodic cell. Each activation energy counts from the lowest state in its own cell, so an interface that binds the mover can have a higher one than the crystal and still carry more. H, B, C, N and O were made to travel only as interstitials. Guests weren't tried inside the liner or cap. This sort missed its lab check, of activation energies along wires' interfaces. Differences between liners or caps were off by 0.39 eV, or 128% of their measured size. Real liners and caps are often amorphous, and ours are crystals."], "members": [{"member": "coincidence interface of Cu(111) with N-terminated TiN(111)", "r²SCAN": 1.39, "PBEsol": 1.28, "RPBE": 1.03}, {"member": "coincidence interface of Cu(111) with N-terminated WC-type TaN(0001)", "r²SCAN": 1.34, "PBEsol": 1.33, "RPBE": 0.84}, {"member": "coincidence interface of Cu(111) with Ru(0001)", "note": "This cell has three times the area of our usual one for this interface, in which a defect can join its own image, so other movers' values in that one aren't strictly comparable.", "r²SCAN": 1.39, "PBEsol": 1.48, "RPBE": 1.26}, {"member": "coincidence interface of Cu(111) with Si-terminated 3C-SiC(111)", "r²SCAN": 1.94, "PBEsol": 1.95, "RPBE": 1.68}, {"member": "coincidence interface of Cu(111) with Ta-terminated WC-type TaN(0001)", "note": "For Sb in place of Cu, with one Cu vacancy, at the interface: in this narrow cell it can travel through its periodic image, by a closed row of displaced atoms or by leaving a part of itself behind, which is no lone defect's route. Such forms, and the hops whose proposed paths do so, were set aside. For Sb in place of Cu, with one Cu vacancy, at the interface: at its highest point in either direction the two sides have sheared by 0.4 Å, which one defect couldn't do to a wide interface, so that barrier may depend on the cell's width.", "r²SCAN": 1.32, "PBEsol": 1.42, "RPBE": 1.14}, {"member": "coincidence interface of Cu(111) with Ti-terminated TiN(111)", "note": "For Sb in place of Cu, with one Cu vacancy, at the interface: in this narrow cell it can travel through its periodic image, by a closed row of displaced atoms or by leaving a part of itself behind, which is no lone defect's route. Such forms, and the hops whose proposed paths do so, were set aside. ", "r²SCAN": 1.1, "PBEsol": 1.21, "RPBE": 1.0}, {"member": "coincidence interface of Cu(111) with bcc Ta(110)", "note": "For Sb in place of Cu, with one Cu vacancy, at the interface: at its highest point in either direction the two sides have sheared by 0.4 Å, which one defect couldn't do to a wide interface, so that barrier may depend on the cell's width.", "r²SCAN": 1.62, "PBEsol": 1.68, "RPBE": 1.43}, {"member": "coincidence interface of Cu(111) with β-Si3N4(0001)", "r²SCAN": 1.65, "PBEsol": 1.81, "RPBE": 1.46}], "agreement": {"margin": 0.05, "all methods": {"on_each_member's_sign": {"agree": 8, "disagree": 0}, "on_each_pair's_order": {"agree": 20, "disagree": 2, "too_close_to_tell": 6}}, "PBEsol against r²SCAN": {"on_each_member's_sign": {"agree": 8, "disagree": 0}, "on_each_pair's_order": {"agree": 22, "disagree": 1, "too_close_to_tell": 5}, "mean_difference": 0.0512, "mean_absolute_difference_as_percent_of_the_mean_size": 5.5, "mean_absolute_difference_in_changes_between_members_as_percent_of_their_mean_size": 33.3}, "RPBE against r²SCAN": {"on_each_member's_sign": {"agree": 8, "disagree": 0}, "on_each_pair's_order": {"agree": 20, "disagree": 2, "too_close_to_tell": 6}, "mean_difference": -0.239, "mean_absolute_difference_as_percent_of_the_mean_size": 16.3, "mean_absolute_difference_in_changes_between_members_as_percent_of_their_mean_size": 50.1}}}, {"quantity": "segregation energy of the lowest state, in eV (negative where it's bound)", "methods_and_checks": ["r²SCAN forms and saddles in the DFT code, from a learned potential's search, with the other methods as single points on those structures, scaled to their own lattices. They're at 0 K, with one defect in a small periodic cell. Each activation energy counts from the lowest state in its own cell, so an interface that binds the mover can have a higher one than the crystal and still carry more. H, B, C, N and O were made to travel only as interstitials. Guests weren't tried inside the liner or cap. This sort missed its lab check, of activation energies along wires' interfaces. Differences between liners or caps were off by 0.39 eV, or 128% of their measured size. Real liners and caps are often amorphous, and ours are crystals."], "members": [{"member": "coincidence interface of Cu(111) with N-terminated TiN(111)", "r²SCAN": -0.08, "PBEsol": 0.05, "RPBE": -0.18}, {"member": "coincidence interface of Cu(111) with N-terminated WC-type TaN(0001)", "r²SCAN": 0.04, "PBEsol": 0.12, "RPBE": -0.12}, {"member": "coincidence interface of Cu(111) with Ru(0001)", "note": "This cell has three times the area of our usual one for this interface, in which a defect can join its own image, so other movers' values in that one aren't strictly comparable.", "r²SCAN": -0.52, "PBEsol": -0.5, "RPBE": -0.56}, {"member": "coincidence interface of Cu(111) with Si-terminated 3C-SiC(111)", "r²SCAN": -0.65, "PBEsol": -0.51, "RPBE": -0.63}, {"member": "coincidence interface of Cu(111) with Ta-terminated WC-type TaN(0001)", "note": "For Sb in place of Cu, with one Cu vacancy, at the interface: in this narrow cell it can travel through its periodic image, by a closed row of displaced atoms or by leaving a part of itself behind, which is no lone defect's route. Such forms, and the hops whose proposed paths do so, were set aside. For Sb in place of Cu, with one Cu vacancy, at the interface: at its highest point in either direction the two sides have sheared by 0.4 Å, which one defect couldn't do to a wide interface, so that barrier may depend on the cell's width.", "r²SCAN": -0.22, "PBEsol": -0.18, "RPBE": -0.28}, {"member": "coincidence interface of Cu(111) with Ti-terminated TiN(111)", "note": "For Sb in place of Cu, with one Cu vacancy, at the interface: in this narrow cell it can travel through its periodic image, by a closed row of displaced atoms or by leaving a part of itself behind, which is no lone defect's route. Such forms, and the hops whose proposed paths do so, were set aside. ", "r²SCAN": -0.53, "PBEsol": -0.55, "RPBE": -0.56}, {"member": "coincidence interface of Cu(111) with bcc Ta(110)", "note": "For Sb in place of Cu, with one Cu vacancy, at the interface: at its highest point in either direction the two sides have sheared by 0.4 Å, which one defect couldn't do to a wide interface, so that barrier may depend on the cell's width.", "r²SCAN": -0.63, "PBEsol": -0.56, "RPBE": -0.62}, {"member": "coincidence interface of Cu(111) with β-Si3N4(0001)", "r²SCAN": -0.62, "PBEsol": -0.6, "RPBE": -0.58}], "agreement": {"margin": 0.05, "all methods": {"on_each_member's_sign": {"agree": 6, "disagree": 1, "too_close_to_tell": 1}, "on_each_pair's_order": {"agree": 19, "disagree": 0, "too_close_to_tell": 9}}, "PBEsol against r²SCAN": {"on_each_member's_sign": {"agree": 6, "disagree": 0, "too_close_to_tell": 2}, "on_each_pair's_order": {"agree": 20, "disagree": 0, "too_close_to_tell": 8}, "mean_difference": 0.06, "mean_absolute_difference_as_percent_of_the_mean_size": 15.8, "mean_absolute_difference_in_changes_between_members_as_percent_of_their_mean_size": 21.4}, "RPBE against r²SCAN": {"on_each_member's_sign": {"agree": 7, "disagree": 0, "too_close_to_tell": 1}, "on_each_pair's_order": {"agree": 22, "disagree": 0, "too_close_to_tell": 6}, "mean_difference": -0.04, "mean_absolute_difference_as_percent_of_the_mean_size": 14.0, "mean_absolute_difference_in_changes_between_members_as_percent_of_their_mean_size": 25.3}}}, {"quantity": "activation energy in the easiest direction less the perfect crystal's, in eV", "methods_and_checks": ["r²SCAN forms and saddles in the DFT code, from a learned potential's search, with the other methods as single points on those structures, scaled to their own lattices. They're at 0 K, with one defect in a small periodic cell. Each activation energy counts from the lowest state in its own cell, so an interface that binds the mover can have a higher one than the crystal and still carry more. H, B, C, N and O were made to travel only as interstitials. Guests weren't tried inside the liner or cap. This sort missed its lab check, of activation energies along wires' interfaces. Differences between liners or caps were off by 0.39 eV, or 128% of their measured size. Real liners and caps are often amorphous, and ours are crystals."], "members": [{"member": "coincidence interface of Cu(111) with N-terminated TiN(111)", "r²SCAN": -0.24, "PBEsol": -0.46, "RPBE": -0.39}, {"member": "coincidence interface of Cu(111) with N-terminated WC-type TaN(0001)", "r²SCAN": -0.29, "PBEsol": -0.4, "RPBE": -0.57}, {"member": "coincidence interface of Cu(111) with Ru(0001)", "note": "This cell has three times the area of our usual one for this interface, in which a defect can join its own image, so other movers' values in that one aren't strictly comparable.", "r²SCAN": -0.24, "PBEsol": -0.26, "RPBE": -0.16}, {"member": "coincidence interface of Cu(111) with Si-terminated 3C-SiC(111)", "r²SCAN": 0.31, "PBEsol": 0.22, "RPBE": 0.27}, {"member": "coincidence interface of Cu(111) with Ta-terminated WC-type TaN(0001)", "note": "For Sb in place of Cu, with one Cu vacancy, at the interface: in this narrow cell it can travel through its periodic image, by a closed row of displaced atoms or by leaving a part of itself behind, which is no lone defect's route. Such forms, and the hops whose proposed paths do so, were set aside. For Sb in place of Cu, with one Cu vacancy, at the interface: at its highest point in either direction the two sides have sheared by 0.4 Å, which one defect couldn't do to a wide interface, so that barrier may depend on the cell's width.", "r²SCAN": -0.3, "PBEsol": -0.32, "RPBE": -0.28}, {"member": "coincidence interface of Cu(111) with Ti-terminated TiN(111)", "note": "For Sb in place of Cu, with one Cu vacancy, at the interface: in this narrow cell it can travel through its periodic image, by a closed row of displaced atoms or by leaving a part of itself behind, which is no lone defect's route. Such forms, and the hops whose proposed paths do so, were set aside. ", "r²SCAN": -0.53, "PBEsol": -0.52, "RPBE": -0.42}, {"member": "coincidence interface of Cu(111) with bcc Ta(110)", "note": "For Sb in place of Cu, with one Cu vacancy, at the interface: at its highest point in either direction the two sides have sheared by 0.4 Å, which one defect couldn't do to a wide interface, so that barrier may depend on the cell's width.", "r²SCAN": -0.01, "PBEsol": -0.05, "RPBE": 0.01}, {"member": "coincidence interface of Cu(111) with β-Si3N4(0001)", "r²SCAN": 0.02, "PBEsol": 0.08, "RPBE": 0.04}], "agreement": {"margin": 0.05, "all methods": {"on_each_member's_sign": {"agree": 6, "disagree": 0, "too_close_to_tell": 2}, "on_each_pair's_order": {"agree": 20, "disagree": 3, "too_close_to_tell": 5}}, "PBEsol against r²SCAN": {"on_each_member's_sign": {"agree": 6, "disagree": 0, "too_close_to_tell": 2}, "on_each_pair's_order": {"agree": 22, "disagree": 1, "too_close_to_tell": 5}, "mean_difference": -0.0538, "mean_absolute_difference_as_percent_of_the_mean_size": 29.4, "mean_absolute_difference_in_changes_between_members_as_percent_of_their_mean_size": 33.5}, "RPBE against r²SCAN": {"on_each_member's_sign": {"agree": 6, "disagree": 0, "too_close_to_tell": 2}, "on_each_pair's_order": {"agree": 20, "disagree": 2, "too_close_to_tell": 6}, "mean_difference": -0.0275, "mean_absolute_difference_as_percent_of_the_mean_size": 37.1, "mean_absolute_difference_in_changes_between_members_as_percent_of_their_mean_size": 48.8}}}, {"quantity": "activation energy of that mover's dilute flux in the easiest direction less the perfect crystal's, in eV (with the segregation energy counted)", "methods_and_checks": ["r²SCAN forms and saddles in the DFT code, from a learned potential's search, with the other methods as single points on those structures, scaled to their own lattices. They're at 0 K, with one defect in a small periodic cell. Each activation energy counts from the lowest state in its own cell, so an interface that binds the mover can have a higher one than the crystal and still carry more. H, B, C, N and O were made to travel only as interstitials. Guests weren't tried inside the liner or cap. This sort missed its lab check, of activation energies along wires' interfaces. Differences between liners or caps were off by 0.39 eV, or 128% of their measured size. Real liners and caps are often amorphous, and ours are crystals."], "members": [{"member": "coincidence interface of Cu(111) with N-terminated TiN(111)", "r²SCAN": -0.31, "PBEsol": -0.41, "RPBE": -0.57}, {"member": "coincidence interface of Cu(111) with N-terminated WC-type TaN(0001)", "r²SCAN": -0.25, "PBEsol": -0.29, "RPBE": -0.7}, {"member": "coincidence interface of Cu(111) with Ru(0001)", "note": "This cell has three times the area of our usual one for this interface, in which a defect can join its own image, so other movers' values in that one aren't strictly comparable.", "r²SCAN": -0.76, "PBEsol": -0.76, "RPBE": -0.72}, {"member": "coincidence interface of Cu(111) with Si-terminated 3C-SiC(111)", "r²SCAN": -0.34, "PBEsol": -0.29, "RPBE": -0.36}, {"member": "coincidence interface of Cu(111) with Ta-terminated WC-type TaN(0001)", "note": "For Sb in place of Cu, with one Cu vacancy, at the interface: in this narrow cell it can travel through its periodic image, by a closed row of displaced atoms or by leaving a part of itself behind, which is no lone defect's route. Such forms, and the hops whose proposed paths do so, were set aside. For Sb in place of Cu, with one Cu vacancy, at the interface: at its highest point in either direction the two sides have sheared by 0.4 Å, which one defect couldn't do to a wide interface, so that barrier may depend on the cell's width.", "r²SCAN": -0.53, "PBEsol": -0.5, "RPBE": -0.56}, {"member": "coincidence interface of Cu(111) with Ti-terminated TiN(111)", "note": "For Sb in place of Cu, with one Cu vacancy, at the interface: in this narrow cell it can travel through its periodic image, by a closed row of displaced atoms or by leaving a part of itself behind, which is no lone defect's route. Such forms, and the hops whose proposed paths do so, were set aside. ", "r²SCAN": -1.06, "PBEsol": -1.07, "RPBE": -0.98}, {"member": "coincidence interface of Cu(111) with bcc Ta(110)", "note": "For Sb in place of Cu, with one Cu vacancy, at the interface: at its highest point in either direction the two sides have sheared by 0.4 Å, which one defect couldn't do to a wide interface, so that barrier may depend on the cell's width.", "r²SCAN": -0.65, "PBEsol": -0.62, "RPBE": -0.61}, {"member": "coincidence interface of Cu(111) with β-Si3N4(0001)", "r²SCAN": -0.6, "PBEsol": -0.53, "RPBE": -0.53}], "agreement": {"margin": 0.05, "all methods": {"on_each_member's_sign": {"agree": 8, "disagree": 0}, "on_each_pair's_order": {"agree": 15, "disagree": 5, "too_close_to_tell": 8}}, "PBEsol against r²SCAN": {"on_each_member's_sign": {"agree": 8, "disagree": 0}, "on_each_pair's_order": {"agree": 24, "disagree": 0, "too_close_to_tell": 4}, "mean_difference": 0.00375, "mean_absolute_difference_as_percent_of_the_mean_size": 7.3, "mean_absolute_difference_in_changes_between_members_as_percent_of_their_mean_size": 20.1}, "RPBE against r²SCAN": {"on_each_member's_sign": {"agree": 8, "disagree": 0}, "on_each_pair's_order": {"agree": 15, "disagree": 5, "too_close_to_tell": 8}, "mean_difference": -0.0662, "mean_absolute_difference_as_percent_of_the_mean_size": 22.0, "mean_absolute_difference_in_changes_between_members_as_percent_of_their_mean_size": 63.1}}}]}